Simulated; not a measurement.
{"series": "Adsorption of substituted benzenes on Co(0001), with a full layer of H in fcc hollows", "what_changes": "the substituent", "about": "These values are gathered from the members' own records, and the series may have further members that aren't given here. A pair of members is compared in the methods that have both. The methods disagree on it if two put it in opposite orders, each by more than any stated margin, and it's otherwise too close to tell if one is within that margin. Signs are counted likewise. A percentage is null where the mean size is within the margin. Agreement between methods doesn't show that they're right.", "quantities": [{"quantity": "adsorption energy, in eV", "methods_and_checks": ["Plane-wave PAW DFT, with one adsorbate in a periodic slab's cell. A learned potential proposed the poses, r²SCAN+rVV10 relaxed the best, and the other functionals took its lowest structure, which they relaxed again on metals and left as it was elsewhere, so another form may be lower in them. Each value is for the lowest structure found in which the adsorbate stays whole, counted from the clean slab and the free adsorbate, and is negative for binding. A member that reacted in every start, or in effect in its lowest structure, is missing. Reactions weren't searched for and no barrier was calculated, so a member with no remark on a lower product may be only metastable too. Members can also differ in their cell, as each one's coverage shows, and unlike surfaces in their slab's thickness and in how fully they're ended."], "members": [{"member": "C6H6", "note": "1.2 per nm²; no bond to the surface; its class is unchecked against measurements", "r²SCAN+rVV10": -0.52, "rev-vdW-DF2": -0.45, "vdW-DF2": -0.43}, {"member": "aniline", "note": "1.2 per nm²; no bond to the surface; its class is unchecked against measurements", "r²SCAN+rVV10": -0.71, "rev-vdW-DF2": -0.63, "vdW-DF2": -0.56}, {"member": "PhSH", "note": "1.2 per nm²; no bond to the surface; its class is unchecked against measurements", "r²SCAN+rVV10": -0.68, "rev-vdW-DF2": -0.61, "vdW-DF2": -0.56}], "agreement": {"margin": 0.05, "rev-vdW-DF2 against r²SCAN+rVV10": {"on_each_member's_sign": {"agree": 3, "disagree": 0}, "on_each_pair's_order": {"agree": 2, "disagree": 0, "too_close_to_tell": 1}, "mean_difference": 0.0733, "mean_absolute_difference_as_percent_of_the_mean_size": 11.5, "mean_absolute_difference_in_changes_between_members_as_percent_of_their_mean_size": 5.3}, "vdW-DF2 against r²SCAN+rVV10": {"on_each_member's_sign": {"agree": 3, "disagree": 0}, "on_each_pair's_order": {"agree": 2, "disagree": 0, "too_close_to_tell": 1}, "mean_difference": 0.12, "mean_absolute_difference_as_percent_of_the_mean_size": 18.8, "mean_absolute_difference_in_changes_between_members_as_percent_of_their_mean_size": 31.6}}}]}